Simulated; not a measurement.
{"material": "R-3m Sr₃P₂O₈(0001) on Fd-3m Si(100)", "family": "junctions of semiconductors and insulators", "design": {"substrate": "Si", "film": "Sr3P2O8", "fit": 1}, "method": "One abrupt interface between two stoichiometric slabs in vacuum, at 0 K, with the film strained to the substrate. Indices are on the axes of each space group's standard setting. Each crystal was relaxed beforehand in r²SCAN+rVV10 in VASP. The learned potential PET-MAD ranked its faces and endings, and with D3 chose the arrangement, and but for magnetic metals and some other magnets set the film's thinning and inner displacements and each slab's far face, which DFT holds as they are. r²SCAN+rVV10 in our DFT code (PAW, 480 eV, dipole correction) relaxed up to 6 Å on each side of the interface, and the same atoms of each slab alone, for up to three pairs of endings. The values are those of the pair with the highest work of separation less the cost of its two cuts, which is the potential's less what the bare slabs gain in DFT. Band edges are those of the unstrained bulk crystals in HSE06, plus any spin–orbit shift from r²SCAN in VASP, lined up by the atoms' potentials in each slab's middle, and followed to the interface along any field there.", "check_against_measurements": {"summary": "The valence offsets were compared with published measurements on 103 pairs, whatever face was measured, and the conduction offsets on 40, many of them derived from measured gaps. They were 0.91 and 0.93 eV off (root mean square). Half of the valence offsets were within 0.38 eV, but 19 missed by over 1 eV, and the worst by 3.9 eV. Sorted afterwards, those with a face that is said to be made neutral by a partly filled plane, or with a warning of a field, did no better than predicting no change, and those with a gap of over 6 eV were about 1.2 eV off. The work and the dipole are unchecked. About a fifth of the library was added after this comparison: most of its magnets, ordered alloys and semimetals, every crystal of over 24 atoms, and those with Pr, Nd or a noble gas.", "properties": {"valence offset": {"bar": "missed, with a mean error in a change of 0.92 eV, against a bar of 0.35 and 1.76 for predicting no change", "least_change_taken_as_resolved": "0.95 eV"}, "conduction offset": {"bar": "missed, with a mean error in a change of 0.70 eV, against a bar of 0.35 and 1.42 for predicting no change", "least_change_taken_as_resolved": "0.95 eV"}}}, "known_limit": "Our DFT code often warns that a k-mesh, which is shifted off Γ, lacks the crystal's symmetry. For 107 bulk crystals with that warning, the HSE06 gaps were within 0.1 eV of VASP's. Its effect on the slabs is untested.", "warnings": ["Nothing tests how far the two crystals would react in time, or whether this interface could be grown. Other faces, endings or oxygen contents can give very different values."], "caution": "Some of these results are doubtful; see the notes after them.", "substrate": {"formula": "Si", "space_group": "Fd-3m", "lattice_lengths_A": [5.431, 5.431, 5.431], "face": "(100)", "cells_in_the_ending": 1, "outer_planes_before_relaxing": "Si, Si at 1.4 Å, Si at 2.7 Å", "hse06_gap_eV": 1.12, "r2scan_rvv10_gap_without_spin_orbit_coupling_eV": 0.72, "spin_orbit_coupling_included": false, "bare_ionisation_energy_eV": 5.19, "bare_electron_affinity_eV": 4.07}, "film": {"formula": "Sr3P2O8", "space_group": "R-3m", "lattice_lengths_A": [5.363, 5.363, 19.742], "face": "(0001)", "cells_in_the_ending": 1, "outer_planes_before_relaxing": "Sr, O₃ at 0.5 Å, P at 1.1 Å, SrO₂ at 2.5 Å", "on_the_relaxed_bare_face": "each element's outermost atom lies at a depth of 0.0 Å for Sr, 0.3 Å for O and 0.9 Å for P", "note": "The lattice lengths are the unstrained crystal's, and the bare levels the strained film's.", "hse06_gap_eV": 7.53, "r2scan_rvv10_gap_without_spin_orbit_coupling_eV": 6.48, "spin_orbit_coupling_included": true, "bare_ionisation_energy_eV": 5.38, "bare_electron_affinity_eV": -2.15}, "fit": "3 cells of Sr₃P₂O₈(0001) on 5 of Si(100), with [1-210] along [001], in 73.7 Å² and 212 atoms; the film is strained by +1.3% and −2.6% in the plane and +0.7% along its normal", "values": {"valence_offset_eV": -3.23, "conduction_offset_eV": 3.19, "work_of_separation_J_per_m2": 0.59, "shortest_distance_across_A": 1.75, "interface_dipole_eV": -3.04, "alignment": "straddling (type I), with the lower conduction edge in Si and the higher valence edge in Si"}, "standard_errors": {}, "definitions": {"valence_offset_eV": "The film's valence edge less the substrate's.", "conduction_offset_eV": "The film's conduction edge less the substrate's.", "work_of_separation_J_per_m2": "The energy to part the interface into two relaxed slabs, with the film still strained.", "shortest_distance_across_A": "The shortest distance between an atom of the substrate and one of the film.", "interface_dipole_eV": "How far joining raises the film's levels against the substrate's, from where a common vacuum level puts them."}, "search": ["the learned potential PET-MAD, with D3's dispersion, relaxed 32 placings, and has a work of separation of 0.57 J/m² for this one", "Si ends, before relaxing and in one cell of its face, in Si, Si at 1.4 Å, Si at 2.7 Å", "Sr₃P₂O₈ ends, before relaxing and in one cell of its face, in Sr, O₃ at 0.5 Å, P at 1.1 Å, SrO₂ at 2.5 Å", "the far face of Si, away from the interface, is capped with hydrogen, which the count of atoms includes"], "other_endings": [], "bonding": "shortest distance across 1.75 Å (O–Si, the film's atom first); contacts within 1.17 times their covalent radii and 0.7 Å of both atoms' shortest: O–Si 1.4 per nm² at 1.75 Å, Sr–Si 2.7 per nm² at 3.26–3.42 Å", "structure": {"cell_A": [[3.84, 3.84, 0.0], [-11.521, 7.681, 0.0], [0.0, 0.0, 57.6]], "symbols": "Si Si Si Si Si Si Si Si Si Si Si Si Si Si Si Si Si H H Si Si Si Si Si Si Si Si Si Si Si Si Si Si Si Si Si H H Si Si Si Si Si Si Si Si Si Si Si Si Si Si Si Si Si H H Si Si Si Si Si Si Si Si Si Si Si Si Si Si Si Si Si H H Si Si Si Si Si Si Si Si Si Si Si Si Si Si Si Si Si H H Sr O O O P O Sr O P O O O Sr Sr O O O P O Sr O P O O O Sr Sr O O O P O Sr O P O O O Sr Sr O O O P O Sr O P O O O Sr Sr O O O P O Sr O P O O O Sr Sr O O O P O Sr O P O O O Sr Sr O O O P O Sr O P O O O Sr Sr O O O P O Sr O P O O O Sr Sr O O O P O Sr O P O O O Sr", "substrate_atoms": 95, "positions_from_the_learned_potential_A": [[-5.76, 9.9, 8.31], [-7.68, 9.58, 9.6], [-7.68, 7.66, 10.96], [-5.76, 7.68, 12.32], [-5.76, 9.6, 13.67], [-7.68, 9.6, 15.03], [-7.68, 7.68, 16.39], [-5.76, 7.68, 17.75], [-5.76, 9.6, 19.1], [-7.68, 9.6, 20.46], [-7.68, 7.68, 21.82], [-5.76, 7.68, 23.18], [-5.76, 9.6, 24.53], [-7.68, 9.67, 25.87], [-7.66, 7.76, 27.2], [-5.78, 7.64, 28.63], [-4.88, 9.63, 29.44], [-9.61, 7.53, 8.09], [-5.76, 9.34, 6.94], [-1.92, 6.06, 8.31], [-3.84, 5.74, 9.6], [-3.84, 3.82, 10.96], [-1.92, 3.84, 12.32], [-1.92, 5.76, 13.67], [-3.84, 5.76, 15.03], [-3.84, 3.84, 16.39], [-1.92, 3.84, 17.75], [-1.92, 5.76, 19.1], [-3.84, 5.76, 20.46], [-3.84, 3.84, 21.82], [-1.92, 3.84, 23.18], [-1.92, 5.76, 24.53], [-3.84, 5.76, 25.83], [-3.85, 3.92, 27.26], [-1.92, 3.85, 28.63], [-1.19, 5.78, 29.74], [-1.93, 7.53, 8.09], [-1.92, 5.5, 6.94], [-5.76, 6.06, 8.31], [-7.68, 5.74, 9.6], [-3.84, 7.66, 10.96], [-5.76, 3.84, 12.32], [-5.76, 5.76, 13.67], [-7.68, 5.76, 15.03], [-3.84, 7.68, 16.39], [-1.92, 7.68, 17.75], [-5.76, 5.76, 19.1], [-7.68, 5.76, 20.46], [-3.84, 7.68, 21.82], [-5.76, 3.84, 23.18], [-5.76, 5.76, 24.53], [-7.67, 5.75, 25.93], [-3.84, 7.6, 27.26], [-5.77, 3.88, 28.62], [-6.43, 5.76, 29.92], [-5.77, 7.53, 8.09], [-5.76, 5.5, 6.94], [1.92, 2.22, 8.31], [-0.0, 1.9, 9.6], [-7.68, 11.5, 10.96], [-9.6, 7.68, 12.32], [1.92, 1.92, 13.67], [0.0, 1.92, 15.03], [0.0, 0.0, 16.39], [-9.6, 7.68, 17.75], [1.92, 1.92, 19.1], [0.0, 1.92, 20.46], [0.0, 0.0, 21.82], [-9.6, 7.68, 23.18], [1.92, 1.92, 24.53], [-0.01, 1.86, 25.88], [3.82, 3.84, 27.33], [-9.54, 7.79, 28.62], [-9.11, 9.59, 30.11], [1.91, 3.69, 8.09], [-9.6, 9.34, 6.94], [-1.92, 2.22, 8.31], [-0.0, 5.74, 9.6], [0.0, 3.82, 10.96], [1.92, 3.84, 12.32], [-1.92, 1.92, 13.67], [0.0, 5.76, 15.03], [-0.0, 3.84, 16.39], [1.92, 3.84, 17.75], [-1.92, 1.92, 19.1], [0.0, 5.76, 20.46], [0.0, 3.84, 21.82], [1.92, 3.84, 23.18], [-1.92, 1.92, 24.53], [-0.0, 5.76, 25.94], [-0.02, 3.75, 27.24], [1.85, 3.72, 28.68], [-2.75, 1.89, 29.61], [-1.93, 3.69, 8.09], [-1.92, 1.66, 6.94], [-7.84, 6.14, 50.66], [-3.47, 7.38, 50.25], [-5.24, 5.61, 50.27], [-5.88, 8.03, 50.35], [-4.88, 7.02, 49.75], [-7.85, 6.13, 48.34], [-5.69, 4.01, 48.33], [-4.95, 7.06, 48.21], [-7.85, 6.15, 46.81], [-4.14, 4.5, 46.29], [-2.36, 6.28, 46.31], [-6.83, 5.13, 46.28], [-4.88, 7.02, 45.78], [-5.74, 4.04, 44.2], [-6.47, 6.55, 43.65], [-4.41, 8.61, 43.65], [-3.77, 5.92, 43.68], [-2.76, 4.9, 43.13], [-5.71, 4.0, 41.74], [-4.88, 7.03, 41.67], [-2.78, 4.92, 41.6], [-5.73, 4.03, 40.22], [-3.29, 7.5, 39.7], [-5.36, 5.44, 39.7], [-0.87, 6.85, 39.66], [-2.75, 4.89, 39.15], [-4.89, 7.03, 37.57], [-4.36, 4.42, 37.1], [-2.31, 6.49, 37.02], [-6.77, 5.09, 37.09], [-5.76, 4.06, 36.55], [-4.72, 7.1, 35.17], [-7.93, 5.97, 35.02], [-5.73, 4.16, 35.02], [-4.94, 7.03, 33.64], [-6.42, 6.79, 33.32], [-4.52, 8.39, 33.03], [-4.07, 5.93, 33.04], [-5.79, 4.01, 32.58], [-2.72, 4.86, 50.66], [-2.19, 2.26, 50.25], [-0.12, 4.33, 50.27], [-0.76, 6.75, 50.35], [0.24, 5.74, 49.75], [-2.73, 4.85, 48.34], [-0.57, 2.73, 48.33], [0.17, 5.78, 48.21], [-2.73, 4.87, 46.81], [0.98, 3.22, 46.29], [-1.08, 1.16, 46.31], [-1.71, 3.85, 46.28], [0.24, 5.74, 45.78], [-0.62, 2.76, 44.2], [-1.35, 5.27, 43.65], [-3.13, 3.49, 43.65], [1.35, 4.64, 43.68], [2.36, 3.62, 43.13], [-0.58, 2.72, 41.74], [0.24, 5.75, 41.67], [2.34, 3.64, 41.6], [-0.61, 2.75, 40.22], [-2.01, 2.38, 39.7], [-0.24, 4.16, 39.7], [0.41, 1.73, 39.66], [2.37, 3.61, 39.15], [0.23, 5.75, 37.57], [0.81, 3.11, 36.99], [-0.97, 1.34, 37.01], [-1.63, 3.77, 37.0], [-0.61, 2.75, 36.46], [0.35, 5.66, 35.16], [-2.94, 4.87, 35.02], [-0.6, 2.71, 34.93], [0.15, 5.69, 33.63], [-1.3, 5.38, 33.25], [-3.32, 3.24, 33.09], [1.06, 4.63, 32.98], [-0.9, 2.92, 32.48], [2.4, 3.58, 50.66], [-8.59, 8.66, 50.25], [-6.52, 10.73, 50.27], [0.52, 1.62, 50.35], [-10.0, 8.3, 49.75], [2.39, 3.57, 48.34], [-6.97, 9.13, 48.33], [-10.07, 8.34, 48.21], [2.39, 3.59, 46.81], [-5.42, 9.62, 46.29], [-7.48, 7.56, 46.31], [-8.11, 10.25, 46.28], [-10.0, 8.3, 45.78], [-7.02, 9.16, 44.2], [-0.07, 0.15, 43.65], [1.99, 2.21, 43.65], [-8.89, 7.21, 43.68], [-7.88, 6.18, 43.13], [-6.99, 9.13, 41.74], [-10.0, 8.31, 41.67], [-7.9, 6.2, 41.6], [-7.01, 9.15, 40.22], [-8.42, 8.78, 39.7], [-6.64, 10.56, 39.7], [-5.99, 8.13, 39.66], [-7.87, 6.17, 39.15], [-10.01, 8.31, 37.57], [-5.62, 9.57, 37.16], [-7.45, 7.85, 36.73], [-8.04, 10.25, 37.02], [-6.97, 9.29, 36.46], [-9.31, 9.23, 33.67], [2.3, 3.72, 34.93], [-6.74, 9.62, 34.98], [-10.08, 8.43, 32.62], [0.04, 0.38, 33.04], [1.2, 1.76, 31.35], [-9.24, 7.26, 32.14], [-6.97, 9.13, 32.56]], "relaxed_positions_A": [[-5.76, 9.9, 8.31], [-7.68, 9.58, 9.6], [-7.68, 7.66, 10.96], [-5.76, 7.68, 12.32], [-5.76, 9.6, 13.67], [-7.68, 9.6, 15.03], [-7.68, 7.68, 16.39], [-5.76, 7.68, 17.75], [-5.76, 9.6, 19.1], [-7.68, 9.6, 20.46], [-7.68, 7.68, 21.82], [-5.76, 7.68, 23.18], [-5.76, 9.6, 24.53], [-7.68, 9.67, 25.87], [-7.65, 7.77, 27.21], [-5.77, 7.65, 28.63], [-4.79, 9.65, 29.37], [-9.61, 7.53, 8.09], [-5.76, 9.34, 6.94], [-1.92, 6.06, 8.31], [-3.84, 5.74, 9.6], [-3.84, 3.82, 10.96], [-1.92, 3.84, 12.32], [-1.92, 5.76, 13.67], [-3.84, 5.76, 15.03], [-3.84, 3.84, 16.39], [-1.92, 3.84, 17.75], [-1.92, 5.76, 19.1], [-3.84, 5.76, 20.46], [-3.84, 3.84, 21.82], [-1.92, 3.84, 23.18], [-1.92, 5.76, 24.53], [-3.84, 5.76, 25.83], [-3.86, 3.92, 27.26], [-1.92, 3.9, 28.63], [-1.29, 5.79, 29.89], [-1.93, 7.53, 8.09], [-1.92, 5.5, 6.94], [-5.76, 6.06, 8.31], [-7.68, 5.74, 9.6], [-3.84, 7.66, 10.96], [-5.76, 3.84, 12.32], [-5.76, 5.76, 13.67], [-7.68, 5.76, 15.03], [-3.84, 7.68, 16.39], [-1.92, 7.68, 17.75], [-5.76, 5.76, 19.1], [-7.68, 5.76, 20.46], [-3.84, 7.68, 21.82], [-5.76, 3.84, 23.18], [-5.76, 5.76, 24.53], [-7.67, 5.76, 25.93], [-3.83, 7.61, 27.26], [-5.77, 3.87, 28.64], [-6.38, 5.78, 29.92], [-5.77, 7.53, 8.09], [-5.76, 5.5, 6.94], [1.92, 2.22, 8.31], [-0.0, 1.9, 9.6], [-7.68, 11.5, 10.96], [-9.6, 7.68, 12.32], [1.92, 1.92, 13.67], [0.0, 1.92, 15.03], [0.0, 0.0, 16.39], [-9.6, 7.68, 17.75], [1.92, 1.92, 19.1], [0.0, 1.92, 20.46], [0.0, 0.0, 21.82], [-9.6, 7.68, 23.18], [1.92, 1.92, 24.53], [-0.0, 1.87, 25.89], [3.83, 3.84, 27.33], [-9.55, 7.81, 28.62], [-9.1, 9.58, 30.15], [1.91, 3.69, 8.09], [-9.6, 9.34, 6.94], [-1.92, 2.22, 8.31], [-0.0, 5.74, 9.6], [0.0, 3.82, 10.96], [1.92, 3.84, 12.32], [-1.92, 1.92, 13.67], [0.0, 5.76, 15.03], [0.0, 3.84, 16.39], [1.92, 3.84, 17.75], [-1.92, 1.92, 19.1], [0.0, 5.76, 20.46], [0.0, 3.84, 21.82], [1.92, 3.84, 23.18], [-1.92, 1.92, 24.53], [-0.01, 5.76, 25.94], [-0.02, 3.76, 27.25], [1.88, 3.71, 28.7], [-2.88, 1.89, 29.39], [-1.93, 3.69, 8.09], [-1.92, 1.66, 6.94], [-7.82, 6.12, 50.66], [-3.45, 7.36, 50.25], [-5.22, 5.59, 50.27], [-5.86, 8.01, 50.36], [-4.87, 7.0, 49.76], [-7.84, 6.11, 48.34], [-5.67, 3.99, 48.34], [-4.94, 7.04, 48.22], [-7.84, 6.13, 46.81], [-4.13, 4.48, 46.3], [-2.34, 6.26, 46.31], [-6.82, 5.11, 46.28], [-4.87, 7.0, 45.78], [-5.73, 4.02, 44.2], [-6.46, 6.53, 43.65], [-4.4, 8.59, 43.66], [-3.76, 5.91, 43.68], [-2.75, 4.88, 43.14], [-5.69, 3.99, 41.75], [-4.87, 7.01, 41.68], [-2.77, 4.9, 41.61], [-5.71, 4.01, 40.22], [-3.28, 7.48, 39.7], [-5.35, 5.42, 39.71], [-0.86, 6.83, 39.67], [-2.74, 4.87, 39.16], [-4.87, 7.01, 37.58], [-4.35, 4.4, 37.13], [-2.3, 6.47, 37.03], [-6.76, 5.07, 37.11], [-5.75, 4.04, 36.56], [-4.7, 7.08, 35.19], [-7.92, 5.95, 35.03], [-5.71, 4.15, 35.04], [-4.93, 7.01, 33.66], [-6.41, 6.78, 33.35], [-4.51, 8.36, 33.05], [-4.07, 5.9, 33.06], [-5.79, 3.98, 32.57], [-2.7, 4.84, 50.66], [-2.17, 2.24, 50.25], [-0.1, 4.31, 50.27], [-0.74, 6.73, 50.36], [0.25, 5.72, 49.76], [-2.72, 4.83, 48.34], [-0.55, 2.71, 48.34], [0.18, 5.76, 48.22], [-2.72, 4.85, 46.81], [0.99, 3.2, 46.3], [-1.06, 1.14, 46.31], [-1.7, 3.83, 46.28], [0.25, 5.72, 45.78], [-0.61, 2.74, 44.2], [-1.34, 5.25, 43.65], [-3.12, 3.47, 43.66], [1.36, 4.63, 43.68], [2.37, 3.6, 43.14], [-0.57, 2.71, 41.75], [0.25, 5.73, 41.68], [2.35, 3.62, 41.61], [-0.59, 2.73, 40.22], [-2.0, 2.36, 39.7], [-0.23, 4.14, 39.71], [0.42, 1.71, 39.67], [2.39, 3.59, 39.16], [0.25, 5.73, 37.58], [0.82, 3.1, 37.01], [-0.95, 1.33, 37.02], [-1.61, 3.76, 37.02], [-0.59, 2.75, 36.48], [0.41, 5.68, 35.18], [-2.95, 4.83, 35.04], [-0.57, 2.72, 34.95], [0.17, 5.68, 33.66], [-1.29, 5.37, 33.32], [-3.31, 3.23, 33.1], [1.06, 4.62, 32.99], [-0.88, 2.93, 32.48], [2.42, 3.56, 50.66], [-8.57, 8.64, 50.25], [-6.51, 10.71, 50.27], [0.54, 1.61, 50.36], [-9.99, 8.28, 49.76], [2.4, 3.55, 48.34], [-6.96, 9.11, 48.34], [-10.06, 8.32, 48.22], [2.4, 3.57, 46.81], [-5.41, 9.6, 46.3], [-7.46, 7.54, 46.31], [-8.1, 10.23, 46.28], [-9.99, 8.28, 45.78], [-7.01, 9.14, 44.2], [-0.06, 0.13, 43.65], [2.0, 2.19, 43.66], [-8.88, 7.19, 43.68], [-7.87, 6.16, 43.14], [-6.97, 9.11, 41.75], [-9.99, 8.29, 41.68], [-7.89, 6.18, 41.61], [-6.99, 9.13, 40.22], [-8.4, 8.76, 39.7], [-6.63, 10.54, 39.71], [-5.98, 8.11, 39.67], [-7.86, 6.15, 39.16], [-9.99, 8.29, 37.58], [-5.61, 9.54, 37.18], [-7.44, 7.83, 36.75], [-8.03, 10.23, 37.04], [-6.96, 9.27, 36.47], [-9.31, 9.22, 33.69], [2.31, 3.71, 34.93], [-6.73, 9.6, 35.0], [-10.08, 8.42, 32.65], [0.04, 0.36, 33.07], [1.19, 1.73, 31.38], [-9.24, 7.24, 32.19], [-6.95, 9.11, 32.55]], "largest_force_eV_per_A": 0.06}, "notes_on_the_results": {"warnings": ["The joined cell has rearranged, moving an atom of O in Sr₃P₂O₈ by 1.9 Å, and another search could end elsewhere."]}, "run_times": ["structure search with the learned potential PET-MAD and D3 (212 atoms): 943 s on 16 vCPUs (AMD EPYC).", "r²SCAN+rVV10 potentials and edges of a bulk crystal in our DFT code, 2 runs (2 to 13 atoms): 5 to 6 s each on 16 vCPUs (AMD EPYC, Intel Xeon).", "HSE06 band edges of a bulk crystal in our DFT code, 2 runs (2 to 13 atoms): 6 to 11 s each on 16 vCPUs (AMD EPYC, Intel Xeon).", "r²SCAN+rVV10 relaxation of a slab in our DFT code, 3 runs (95 to 212 atoms): 91 to 722 s each on 16 vCPUs (AMD EPYC).", "r²SCAN+rVV10 single point of a slab in our DFT code, 3 runs (95 to 212 atoms): 28 to 162 s each on 16 vCPUs (AMD EPYC, Intel Xeon)."]}